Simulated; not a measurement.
{"formula": "Sb2OTe2", "space_group": "C2/m", "property": "band gap", "method": {"name": "HSE06, without phonons or spin–orbit coupling, but for the values that name the coupling", "program": "dft", "known_error": "In our tests on 27 semiconductors to which it gave under 1 eV, HSE06 missed the measured gap by 0.2 eV on average."}, "notes": ["HSE06's band edges were sought on its k-mesh, at points where the ground state's bands lie at or near their edges, and where its own levels pointed to a narrower gap. So a place that symmetry doesn't fix is usually taken from those bands, and is only rough.", "The change that spin–orbit coupling makes to the gap is from HSE06 made self-consistent with it.", "In our tests on 16 gaps under 4 eV, HSE06 with the coupling was 0.2 eV narrower than measured on average, and it can be 1 eV narrower in an ionic crystal.", "Coordinates of k are in the reciprocal axes of the conventional cell.", "The remaining notes are on the crystal's structure and ground state.", "The ground state's two gaps alone don't show whether spin–orbit coupling has inverted the bands."], "caution": "Some of these results are doubtful; see the notes after them.", "structure": {"cell": {"a": 12.039, "b": 4.227, "c": 11.207, "beta": 103.61}, "sites": [["Sb", "4i", 0.1138, 0, 0.3781], ["Sb", "4i", 0.2087, 0, 0.8801], ["O", "4i", 0.2591, 0, 0.0641], ["Te", "4i", 0.351, 0, 0.4078], ["Te", "4i", 0.4268, 0, 0.8213]], "relaxed_in": "r²SCAN+rVV10", "starting_structure": "a guess, made by putting other elements into another crystal's structure, and relaxing or resizing it with learned potentials"}, "values": {"band_gap_eV": 0.41, "gap_type": "indirect", "valence_top_at": "near k = (1, 0.11, 0)", "conduction_bottom_at": "near k = (1, 0.2, −0.5)", "least_direct_gap_eV": 0.5, "least_direct_gap_at": "near k = (1, 0.11, 0)", "band_gap_with_spin_orbit_eV": 0.35, "least_direct_gap_with_spin_orbit_eV": 0.44}, "ground_state": {"method": "r²SCAN+rVV10", "program": "dft", "energy_above_hull_meV_per_atom": 50, "band_gap_eV": 0.19, "band_gap_with_spin_orbit_eV": 0.16, "magnetic_order": "none"}, "notes_on_the_results": {"notes": ["In so narrow a gap the coupling may have inverted the bands, which this calculation doesn't check."]}, "run_times": {"this_property": ["HSE06 single point with band energies, 10 runs (10 atoms): from 19 s (36 k-points, bands at 7 k-points) to 38 s (81 k-points, bands at 9 k-points) on 16 vCPUs (AMD EPYC), summing to 4.5 min.", "HSE06+SOC single point with band energies, 3 runs (10 atoms, 36 k-points): from 89 s (bands at 3 k-points) to 2.4 min (bands at 14 k-points) on 32 vCPUs (AMD EPYC), summing to 5.8 min.", "Together these used 4.3 vCPU-hours."]}}